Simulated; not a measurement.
{"material": "P4₂/nmc ZrO₂(101) on Cmc2₁ Ag₂GeS₃(100)", "family": "junctions of semiconductors and insulators", "design": {"substrate": "Ag2GeS3", "film": "ZrO2 P4_2/nmc", "fit": 1}, "method": "One abrupt interface between two stoichiometric slabs in vacuum, at 0 K, with the film strained to the substrate. Indices are on the axes of each space group's standard setting. Each crystal was relaxed beforehand in r²SCAN+rVV10 in VASP. The learned potential PET-MAD ranked its faces and endings, and with D3 chose the arrangement, and but for magnetic metals and some other magnets set the film's thinning and inner displacements and each slab's far face, which DFT holds as they are. r²SCAN+rVV10 in our DFT code (PAW, 480 eV, dipole correction) relaxed up to 6 Å on each side of the interface, and the same atoms of each slab alone, for up to three pairs of endings. The values are those of the pair with the highest work of separation less the cost of its two cuts, which is the potential's less what the bare slabs gain in DFT. Band edges are those of the unstrained bulk crystals in HSE06, plus any spin–orbit shift from r²SCAN in VASP, lined up by the atoms' potentials in each slab's middle, and followed to the interface along any field there.", "check_against_measurements": {"summary": "The valence offsets were compared with published measurements on 103 pairs, whatever face was measured, and the conduction offsets on 40, many of them derived from measured gaps. They were 0.91 and 0.93 eV off (root mean square). Half of the valence offsets were within 0.38 eV, but 19 missed by over 1 eV, and the worst by 3.9 eV. Sorted afterwards, those with a face that is said to be made neutral by a partly filled plane, or with a warning of a field, did no better than predicting no change, and those with a gap of over 6 eV were about 1.2 eV off. The work and the dipole are unchecked. About a fifth of the library was added after this comparison: most of its magnets, ordered alloys and semimetals, every crystal of over 24 atoms, and those with Pr, Nd or a noble gas.", "properties": {"valence offset": {"bar": "missed, with a mean error in a change of 0.92 eV, against a bar of 0.35 and 1.76 for predicting no change", "least_change_taken_as_resolved": "0.95 eV"}, "conduction offset": {"bar": "missed, with a mean error in a change of 0.70 eV, against a bar of 0.35 and 1.42 for predicting no change", "least_change_taken_as_resolved": "0.95 eV"}}}, "warnings": ["Nothing tests how far the two crystals would react in time, or whether this interface could be grown. Other faces, endings or oxygen contents can give very different values."], "substrate": {"formula": "Ag2GeS3", "space_group": "Cmc2_1", "lattice_lengths_A": [11.71, 6.995, 6.43], "face": "(100)", "cells_in_the_ending": 1, "outer_planes_before_relaxing": "Ag₂S₂, Ge₂S₂ at 1.8 Å", "on_the_relaxed_bare_face": "each element's outermost atom lies at a depth of 0.0 Å for S, 0.7 Å for Ag and 1.9 Å for Ge", "hse06_gap_eV": 1.62, "r2scan_rvv10_gap_without_spin_orbit_coupling_eV": 0.92, "spin_orbit_coupling_included": true, "bare_ionisation_energy_eV": 6.19, "bare_electron_affinity_eV": 4.57}, "film": {"formula": "ZrO2", "space_group": "P4_2/nmc", "lattice_lengths_A": [3.596, 3.596, 5.201], "face": "(101)", "cells_in_the_ending": 1, "outer_planes_before_relaxing": "O₂, Zr₂ at 0.9 Å, O₂ at 1.6 Å, O₂ at 3.1 Å", "on_the_relaxed_bare_face": "each element's outermost atom lies at a depth of 0.0 Å for O and 0.8 Å for Zr", "note": "The lattice lengths are the unstrained crystal's, and the bare levels the strained film's.", "hse06_gap_eV": 5.69, "r2scan_rvv10_gap_without_spin_orbit_coupling_eV": 4.58, "spin_orbit_coupling_included": true, "bare_ionisation_energy_eV": 8.43, "bare_electron_affinity_eV": 2.74}, "fit": "2 cells of ZrO₂(101) on 1 of Ag₂GeS₃(100), with [10-1] along [001], in 45.0 Å² and 132 atoms; the film is strained by +1.7% and −2.7% in the plane and +1.2% along its normal", "values": {"valence_offset_eV": -1.86, "conduction_offset_eV": 2.21, "work_of_separation_J_per_m2": 0.4, "shortest_distance_across_A": 2.42, "interface_dipole_eV": 0.39, "alignment": "straddling (type I), with the lower conduction edge in Ag₂GeS₃ and the higher valence edge in Ag₂GeS₃"}, "standard_errors": {}, "definitions": {"valence_offset_eV": "The film's valence edge less the substrate's.", "conduction_offset_eV": "The film's conduction edge less the substrate's.", "work_of_separation_J_per_m2": "The energy to part the interface into two relaxed slabs, with the film still strained.", "shortest_distance_across_A": "The shortest distance between an atom of the substrate and one of the film.", "interface_dipole_eV": "How far joining raises the film's levels against the substrate's, from where a common vacuum level puts them."}, "search": ["the learned potential PET-MAD, with D3's dispersion, relaxed 32 placings, and has a work of separation of 0.41 J/m² for this one", "Ag₂GeS₃ ends, before relaxing and in one cell of its face, in Ag₂S₂, Ge₂S₂ at 1.8 Å", "ZrO₂ ends, before relaxing and in one cell of its face, in O₂, Zr₂ at 0.9 Å, O₂ at 1.6 Å, O₂ at 3.1 Å"], "other_endings": [], "bonding": "shortest distance across 2.42 Å (O–Ag, the film's atom first); contacts within 1.17 times their covalent radii and 0.7 Å of both atoms' shortest: O–Ag 2.2 per nm² at 2.42 Å, Zr–S 2.2 per nm² at 2.85 Å", "structure": {"cell_A": [[6.43, 0.0, 0.0], [0.0, 6.995, 0.0], [0.0, 0.0, 57.6]], "symbols": "S S Ag Ag Ge Ge S S Ag Ag S S S S Ag Ag Ge Ge S S Ag Ag S S S S Ag Ag Ge Ge S S Ag Ag S S S S Ag Ag Ge Ge S S Ag Ag S S O O Zr Zr O O O O Zr Zr O O O O Zr Zr O O O O Zr Zr O O O O Zr Zr O O O O Zr Zr O O O O Zr Zr O O O O Zr Zr O O O O Zr Zr O O O O Zr Zr O O O O Zr Zr O O O O Zr Zr O O O O Zr Zr O O O O Zr Zr O O", "substrate_atoms": 48, "positions_from_the_learned_potential_A": [[0.73, 2.04, 7.24], [3.94, 4.96, 7.24], [3.02, 2.77, 7.89], [6.22, 4.23, 7.89], [3.42, 5.89, 9.12], [0.21, 1.11, 9.12], [1.1, 6.01, 9.19], [4.32, 0.99, 9.2], [0.01, 4.48, 10.97], [3.22, 2.52, 10.97], [3.96, 4.89, 10.99], [0.74, 2.11, 10.99], [0.72, 5.64, 13.16], [3.93, 1.36, 13.16], [3.21, 5.96, 13.2], [6.42, 1.04, 13.2], [3.4, 2.38, 15.0], [0.18, 4.62, 15.0], [1.06, 2.51, 15.0], [4.28, 4.49, 15.0], [6.42, 1.04, 16.81], [3.21, 5.96, 16.81], [3.93, 1.36, 16.85], [0.72, 5.64, 16.85], [0.72, 2.14, 19.01], [3.93, 4.86, 19.01], [3.21, 2.46, 19.06], [6.42, 4.53, 19.06], [3.4, 5.87, 20.86], [0.18, 1.12, 20.86], [1.06, 6.01, 20.86], [4.28, 0.99, 20.86], [6.42, 4.53, 22.66], [3.21, 2.46, 22.66], [3.93, 4.86, 22.71], [0.72, 2.14, 22.71], [0.76, 5.55, 24.94], [3.97, 1.33, 24.81], [3.24, 5.94, 24.94], [0.03, 0.94, 24.89], [3.43, 2.3, 26.66], [0.2, 4.52, 26.77], [1.09, 2.43, 26.72], [4.32, 4.42, 26.71], [6.32, 0.79, 28.19], [3.35, 5.96, 28.42], [3.96, 1.38, 28.52], [0.84, 5.54, 28.59], [5.13, 1.86, 50.36], [1.49, 0.11, 50.25], [4.04, 0.11, 49.42], [0.65, 1.86, 49.56], [3.02, 1.86, 48.9], [5.85, 0.11, 48.56], [0.92, 1.86, 47.45], [3.71, 0.11, 47.19], [6.1, 0.11, 46.51], [2.8, 1.86, 46.6], [5.2, 1.86, 45.95], [1.56, 0.11, 45.66], [3.08, 1.86, 44.5], [5.82, 0.12, 44.19], [1.77, 0.11, 43.59], [4.95, 1.86, 43.58], [0.89, 1.86, 43.0], [3.64, 0.12, 42.67], [5.16, 1.86, 41.51], [1.47, 0.12, 41.19], [3.85, 0.11, 40.6], [0.6, 1.86, 40.59], [2.97, 1.86, 40.0], [5.72, 0.12, 39.68], [0.81, 1.86, 38.52], [3.55, 0.12, 38.2], [5.93, 0.11, 37.61], [2.68, 1.86, 37.6], [5.05, 1.86, 37.01], [1.37, 0.12, 36.69], [2.86, 1.87, 35.52], [5.66, 0.17, 35.23], [1.62, 0.07, 34.61], [4.72, 1.86, 34.67], [0.83, 1.85, 33.86], [3.51, 0.05, 33.73], [4.98, 1.86, 32.62], [1.38, 6.89, 32.21], [3.74, 0.13, 31.69], [0.49, 1.85, 31.78], [2.69, 1.88, 31.18], [5.68, 0.25, 30.78], [5.13, 5.36, 50.36], [1.49, 3.61, 50.25], [4.04, 3.61, 49.42], [0.65, 5.36, 49.56], [3.02, 5.36, 48.9], [5.85, 3.61, 48.56], [0.92, 5.36, 47.45], [3.71, 3.61, 47.19], [6.1, 3.61, 46.51], [2.8, 5.36, 46.6], [5.2, 5.36, 45.95], [1.56, 3.61, 45.66], [3.08, 5.36, 44.5], [5.82, 3.61, 44.19], [1.77, 3.61, 43.59], [4.95, 5.36, 43.58], [0.89, 5.36, 43.0], [3.64, 3.62, 42.67], [5.16, 5.36, 41.51], [1.47, 3.61, 41.19], [3.85, 3.61, 40.6], [0.6, 5.36, 40.59], [2.97, 5.36, 40.0], [5.72, 3.62, 39.68], [0.81, 5.36, 38.52], [3.55, 3.61, 38.2], [5.93, 3.61, 37.61], [2.68, 5.36, 37.6], [5.05, 5.36, 37.01], [1.37, 3.62, 36.69], [2.93, 5.36, 35.54], [5.66, 3.55, 35.23], [1.63, 3.65, 34.6], [4.85, 5.35, 34.65], [0.64, 5.36, 34.32], [3.51, 3.68, 33.72], [5.09, 5.37, 32.56], [1.34, 3.82, 32.25], [3.78, 3.6, 31.66], [0.27, 5.33, 31.36], [3.2, 5.36, 30.76], [5.68, 3.49, 30.76]], "relaxed_positions_A": [[0.73, 2.04, 7.24], [3.94, 4.96, 7.24], [3.02, 2.77, 7.89], [6.22, 4.23, 7.89], [3.42, 5.89, 9.12], [0.21, 1.11, 9.12], [1.1, 6.01, 9.19], [4.32, 0.99, 9.2], [0.01, 4.48, 10.97], [3.22, 2.52, 10.97], [3.96, 4.89, 10.99], [0.74, 2.11, 10.99], [0.72, 5.64, 13.16], [3.93, 1.36, 13.16], [3.21, 5.96, 13.2], [6.42, 1.04, 13.2], [3.4, 2.38, 15.0], [0.18, 4.62, 15.0], [1.06, 2.51, 15.0], [4.28, 4.49, 15.0], [6.42, 1.04, 16.81], [3.21, 5.96, 16.81], [3.93, 1.36, 16.85], [0.72, 5.64, 16.85], [0.72, 2.14, 19.01], [3.93, 4.86, 19.01], [3.21, 2.46, 19.06], [6.42, 4.53, 19.06], [3.4, 5.87, 20.86], [0.18, 1.12, 20.86], [1.06, 6.01, 20.86], [4.28, 0.99, 20.86], [6.42, 4.53, 22.66], [3.21, 2.46, 22.66], [3.93, 4.86, 22.71], [0.72, 2.14, 22.71], [0.76, 5.55, 24.94], [3.97, 1.32, 24.8], [3.24, 5.94, 24.94], [0.04, 0.95, 24.88], [3.44, 2.31, 26.66], [0.21, 4.5, 26.77], [1.09, 2.41, 26.72], [4.32, 4.43, 26.69], [6.3, 0.75, 28.17], [3.4, 5.95, 28.44], [3.97, 1.39, 28.52], [0.87, 5.52, 28.59], [5.12, 1.86, 50.38], [1.48, 0.11, 50.26], [4.02, 0.11, 49.44], [0.64, 1.86, 49.57], [3.01, 1.86, 48.91], [5.84, 0.11, 48.58], [0.9, 1.86, 47.47], [3.7, 0.11, 47.21], [6.09, 0.12, 46.53], [2.78, 1.86, 46.61], [5.19, 1.86, 45.97], [1.55, 0.11, 45.67], [3.07, 1.86, 44.51], [5.81, 0.12, 44.2], [1.76, 0.11, 43.61], [4.94, 1.86, 43.59], [0.88, 1.86, 43.01], [3.62, 0.12, 42.69], [5.15, 1.86, 41.52], [1.46, 0.12, 41.21], [3.84, 0.11, 40.61], [0.59, 1.86, 40.6], [2.96, 1.86, 40.02], [5.7, 0.12, 39.69], [0.79, 1.86, 38.53], [3.54, 0.12, 38.21], [5.91, 0.11, 37.62], [2.67, 1.86, 37.61], [5.03, 1.86, 37.03], [1.35, 0.12, 36.7], [2.85, 1.87, 35.53], [5.66, 0.17, 35.24], [1.61, 0.07, 34.62], [4.71, 1.86, 34.67], [0.82, 1.86, 33.88], [3.51, 0.07, 33.74], [4.98, 1.86, 32.62], [1.38, 6.91, 32.23], [3.75, 0.13, 31.7], [0.5, 1.85, 31.79], [2.71, 1.88, 31.18], [5.68, 0.23, 30.78], [5.12, 5.36, 50.38], [1.48, 3.61, 50.26], [4.02, 3.61, 49.44], [0.64, 5.36, 49.57], [3.01, 5.36, 48.91], [5.84, 3.61, 48.58], [0.9, 5.36, 47.47], [3.7, 3.61, 47.21], [6.09, 3.61, 46.53], [2.78, 5.36, 46.61], [5.19, 5.36, 45.97], [1.55, 3.61, 45.67], [3.07, 5.36, 44.51], [5.81, 3.61, 44.2], [1.76, 3.61, 43.61], [4.94, 5.36, 43.59], [0.88, 5.36, 43.01], [3.62, 3.62, 42.69], [5.15, 5.36, 41.52], [1.46, 3.61, 41.21], [3.84, 3.61, 40.61], [0.59, 5.36, 40.6], [2.96, 5.36, 40.02], [5.7, 3.62, 39.69], [0.79, 5.36, 38.53], [3.54, 3.61, 38.21], [5.91, 3.61, 37.62], [2.67, 5.36, 37.61], [5.03, 5.36, 37.03], [1.35, 3.62, 36.7], [2.91, 5.36, 35.55], [5.66, 3.55, 35.24], [1.62, 3.65, 34.61], [4.84, 5.36, 34.66], [0.63, 5.36, 34.29], [3.51, 3.66, 33.73], [5.07, 5.37, 32.57], [1.35, 3.81, 32.25], [3.78, 3.6, 31.67], [0.27, 5.33, 31.37], [3.18, 5.37, 30.78], [5.67, 3.51, 30.78]], "largest_force_eV_per_A": 0.067}, "run_times": ["structure search with the learned potential PET-MAD and D3 (132 atoms): 277 s on 16 vCPUs (AMD EPYC).", "r²SCAN+rVV10 potentials and edges of a bulk crystal in our DFT code, 2 runs (6 to 12 atoms): 4 to 7 s each on 16 vCPUs (AMD EPYC).", "HSE06 band edges of a bulk crystal in our DFT code, 2 runs (6 to 12 atoms): 6 to 14 s each on 16 vCPUs (AMD EPYC).", "r²SCAN+rVV10 relaxation of a slab in our DFT code, 3 runs (48 to 132 atoms): 46 to 238 s each on 16 vCPUs (AMD EPYC, Intel Xeon).", "r²SCAN+rVV10 single point of a slab in our DFT code, 3 runs (48 to 132 atoms): 25 to 183 s each on 16 vCPUs (AMD EPYC)."]}